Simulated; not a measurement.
{"formula": "Mg3Pt2Si2", "space_group": "Pbcm", "property": "Bader charges", "method": {"name": "r²SCAN, with Bader's analysis of the density", "program": "our DFT code", "known_error": "In our tests on over 100 crystals, our DFT code's and VASP's mean charges of an element differed by 0.01 e in the median, and by about 0.3 e at most, in perchlorates, where our DFT code's match a calculation with all the electrons."}, "notes": ["Sites are numbered by element in the order of the structure's list, and are given only where an element's atoms differ by 0.05 e or more.", "A Bader charge is not an oxidation state: in a salt it's usually smaller, and in an alloy it also counts how the atoms share the space.", "Our own script averages the atoms' charges, and gives any maximum of the density on a bond between two like atoms of a non-metal or metalloid to those atoms.", "Electrons between the atoms, as in an electride, count as an atom's unless the density has a maximum there.", "The values leave out spin–orbit coupling."], "structure": {"cell": {"a": 5.261, "b": 7.383, "c": 12.557}, "sites": [["Mg", "4d", 0.1286, 0.2359, 0.25], ["Mg", "8e", 0.3641, 0.6153, 0.6016], ["Pt", "8e", 0.1515, 0.5312, 0.0928], ["Si", "4c", 0.115, 0.25, 0], ["Si", "4d", 0.3835, 0.5907, 0.25]], "relaxed_in": "r²SCAN", "starting_structure": "a guess, made by putting other elements into another crystal's structure, and relaxing or resizing it with learned potentials"}, "values": {"mean_charges_e": {"Mg": 1.62, "Pt": -2.54, "Si": 0.12}, "charges_of_unlike_sites_e": {"Si1": 0.72, "Si2": -0.49}, "mean_basin_volumes_Å3": {"Mg": 6.2, "Pt": 31.6, "Si": 20.0}}, "ground_state": {"method": "r²SCAN", "program": "our DFT code", "energy_above_hull_meV_per_atom": 0, "magnetic_order": "none"}, "run_times": {"this_property": ["Our DFT code, r²SCAN single point with Bader charges (28 atoms, 180 k-points): 24 s on 16 vCPUs (AMD EPYC)."]}}